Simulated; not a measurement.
{"film": "amorphous In–Ga–Zn oxide (In:Ga:Zn = 5:1:6)", "defect": "one added O", "series": "Added O atoms in amorphous In–Ga–Zn oxide (In:Ga:Zn = 5:1:6), from site to site", "method": "Plane-wave PAW DFT in our DFT code, at the one k-point (¼, ¼, ¼) and at the film's own fixed lattice. r²SCAN found the structures, with the middle of a smooth cutoff at 330 eV in the searches and then at 540 eV. HSE06, DD-PBE0 and HISS are single points at those structures, at 510 eV. DD-PBE0 has 1/ε∞ = 0.256 of exact exchange, by the film's calculated ε∞, and HISS is a double range-separated hybrid. An even number of electrons was relaxed without spin, and then tested for a lower magnetic state in r²SCAN, but in the hybrids only at a peroxide's saddles with a narrow gap. \"HSE06, relaxed\" is no single point, but has each structure converged again in HSE06. At each charge DFT relaxed starting structures about the site. Where a first round of those gave a form of the wanted sort, with an even number of electrons, a learned potential proposed more. The lowest form of that sort was taken, which needn't be the lowest in the cell. Where hops were searched, it then settled, step by step, into any lower minimum that it reaches with its charge kept, either over less than 0.2 eV or, if that minimum is no hop away, by a way no higher than its lowest hop. The film wasn't annealed about it. At −2 the added O is an oxide ion like the rest, and is taken to be the one that is left over when all O are matched to the perfect film's sites by the least movement. At 0 two O are bonded, as a peroxide. The first starts lay within about 3.5 Å of the chosen O, and were followed wherever they relaxed to. The charge −1, which has one hole within 4.2 Å of the added O, was searched from their forms. A single hole counts as trapped if two atoms have at least 0.45 of its spin in r²SCAN, by Hirshfeld's moments. r²SCAN tends to spread a hole, and to distort the film too little about it. It may find none where a hybrid would, and the hybrids' single points may bind one too weakly. That, or a missed form, would make the correlation energy U too low. So a hole was also relaxed in HSE06 directly, with the metals pushed back from one O near the defect, and the spin set there. It began from r²SCAN's lowest minimum, or from the form with no hole, and r²SCAN's starts may include its result. In \"HSE06, relaxed\", levels and comparisons between sites take the lower of the two forms, unless that hole went over 4.2 Å away. Where it's over 0.1 eV the lower, those comparisons leave out the other methods' values that involve this charge, as a film's means always do. They leave out those values in every method where HSE06's hole didn't stay at the defect, and r²SCAN's lies over 0.2 eV above one that spread or went elsewhere. A hop moves the defect by over 1.5 Å, or changes which anions are bonded to each other. It keeps its charge all the way, and in r²SCAN has a barrier back of at least 0.15 eV. Ways on which the charge leaves for a band weren't aimed at, and don't count. An oxide ion often moves by pushing on the next, so any O within 3 Å of it may make that move. But where the spare's own place moves no more than 1.5 Å, it's called a rearrangement, and isn't ranked among the ion's hops. A peroxide's paths were searched without spin, so a lower one on which its two holes part would be missed. A hop's barrier is r²SCAN's highest saddle over the start, with no zero-point energy or correction for images. Where it has several, those within 0.1 eV of that one were tested too, and some lower ones, as where its prefactor is large. So was every saddle at which a peroxide's bond is over 1.6 Å long, or shared with a third O, as the hybrids raise those. Its rate adds the waiting time over any of them that lengthens the wait by a quarter or more in some method. An untested one may still be the slowest. A rate is along that one way, and counts no time in any minimum but the start. A hop's end may fall further. A single hop may be undone, so these aren't the activation energies of diffusion. Climbing-image nudged elastic bands (NEBs) ran towards the likeliest neighbouring minima. A saddle was sought at each hump, and any that converged was relaxed down both sides, until saddles, or NEBs with no hump, joined the two ends, or a few rounds had run. The lowest hops found are given, with each sort of end in turn. Rates are from harmonic transition-state theory with quantum modes and no thermal expansion, times Skodje and Truhlar's tunnelling factor for a parabolic barrier. A prefactor is one saddle's rate divided by exp(−barrier/kT), so it includes the zero-point energy, which the barrier leaves out. Every method's rate has r²SCAN's prefactor, in which any other mode within 15 cm⁻¹ of zero counts as 15. The modes are the whole cell's, at the lower cutoff. Structures and charges are r²SCAN's. A way that was still unjoined after a few rounds of NEBs was dropped, unless those put it under every joined hop, in which case more were run. In, Ga and Zn count as bonded to O, F or N within 2.65, 2.35 and 2.5 Å, and to Cl within 0.35 more. Two anions are bonded within 2.1 Å, or 2.3 with Cl. A metal's count of O leaves out an added O₂. Its bond to O is broken or made if it passes that length by 0.15 Å on both sides.", "film's_making": "The film is modelled by 7 cubic, periodic and stoichiometric cells of 162 atoms, with no surface and no hydrogen of their own. A learned potential cooled each from a melt, at 10 K/ps from 1,900 to 700 K, at no pressure. 1 more of this film's cells was dropped for beginning to crystallise. r²SCAN relaxed the cells to zero pressure, though a cube keeps a shear stress of about 1 GPa, and aged them: it put a vacancy (neutral, and +2) or a proton at each O, or a hydride beside each metal atom, relaxed, undid that and relaxed again, and kept any form that was over 0.04 eV lower with no O–O or metal–metal bond. A wider search can still find lower ones. A sputtered or ALD film isn't made so, and its structure may differ.", "known_errors": "At 14 sites of seven such defects in two compositions, r²SCAN's search was repeated with about twice the starts and paths. Two, of F and Cl in an O's place, found lower starts and hadn't ended. Of the others' 14 lowest barriers, eight stayed within 0.05 eV, and six fell, by 3 to 23%, so a lower hop is often missed. Converged again in cells four times as large, in r²SCAN at the lower cutoff, 13 barriers moved by 0.06 eV (root mean square; 4% of their mean), and one of them by about 20%. Another, which moves 26 atoms, didn't converge there. At the same structures, 94 r²SCAN barriers, none of them O₂'s, differed in VASP by 0.05 eV (root mean square; 4% of their mean), and the oxide ion's by 9%. Against the RPA at the same structures, 131 barriers of F, Cl, N₂ and the oxide ion differed by 8% in r²SCAN, 4% in HSE06, 5% in DD-PBE0 and 14% in HISS (root mean squares, over their mean of 1.3 eV). But 31 of a peroxide were on average 5% under the RPA's in r²SCAN, and 28% over it in HSE06, 33% in DD-PBE0 and 55% in HISS. These defects' prefactors weren't tested, and nor was the harmonic approximation.", "lab_check": "We know of no measured barrier or rate that is surely this defect's, so these values are unchecked.", "cell": {"atoms": "In30 Ga6 Zn36 O90", "side_Å": 12.75, "film's_density_g/cm³": 6.14}, "site": "cell 6, site 120, an O that was chosen at random, apart from its cell's others", "charges": [{"charge": "−2", "start": {"it_is": "an oxide ion", "its_anions": [{"atom": "O", "its_metals_(and_how_many_O_each_has)": "Ga at 1.88 Å (5 O), Ga at 1.98 Å (5 O), Zn at 1.99 Å (4 O)", "Bader_charge_e": -1.31}]}, "other_charges'_lowest_forms,_with_electrons_at_the_conduction_edge": {"0": {"away_Å": 5.8, "over_this_start,_with_that_move_but_no_barrier_eV": {"r²SCAN": 0.93, "HSE06": 1.21, "DD-PBE0": 1.86, "HISS": 2.05, "HSE06, relaxed": 1.27}}, "−1": {"away_Å": 0.8, "over_this_start,_with_that_move_but_no_barrier_eV": {"r²SCAN": 0.88, "HSE06": 1.32, "DD-PBE0": 1.66, "HISS": 1.89, "HSE06, relaxed": 1.27}}}, "search": "43 relaxations at neighbouring places, 37 NEBs and 37 saddles, some of which may be the same", "hops": [{"hop": "the spare oxide ion moves on", "the_spare's_place_moves,_whichever_O_takes_it,_by_Å": 4.07, "saddles_on_the_way": 1, "film's_change": {"furthest_move": "O by 1.98 Å", "move_over_0.5_Å": "7 O, 1 In and 1 Zn", "bonds_broken": "3 In–O and 2 Ga–O", "bonds_made": "3 In–O and 1 Zn–O"}, "saddle": {"its_unstable_mode_moves_most": "O", "moving_O's_metals": "Zn at 1.94 Å (4 O), In at 2.10 Å (5 O), In at 2.14 Å (6 O)", "atoms_within_3.5_Å_of_the_moving_O_xyz": "O 0.00 0.00 0.00; Zn 0.77 1.76 0.25; In 0.49 -1.23 -1.62; In -1.64 -0.29 1.35; O -0.84 2.59 -0.44; Ga -2.00 1.53 -1.33; O 0.05 -0.93 2.70; O -1.70 -2.27 0.51; In 1.43 -2.06 1.68; O 1.21 -2.77 -0.25; O 1.30 0.41 -2.76; O -3.07 0.21 -0.58; O -1.39 -1.39 -2.53; O 1.16 2.36 2.04; O 3.24 -0.79 -0.33; O 2.30 2.36 -0.84; O -2.01 1.85 2.04; Zn 2.94 0.67 -1.60", "imaginary_wavenumber_cm⁻¹": 81}, "end": {"it_is": "an oxide ion", "its_anions": [{"atom": "O", "its_metals_(and_how_many_O_each_has)": "Zn at 1.94 Å (4 O), In at 2.09 Å (5 O), In at 2.13 Å (6 O)", "Bader_charge_e": -1.26}]}, "end_over_the_start_eV": {"r²SCAN": 0.2, "HSE06": 0.25, "DD-PBE0": 0.24, "HISS": 0.26, "HSE06, relaxed": 0.25}, "barrier_eV": {"r²SCAN": 0.37, "HSE06": 0.43, "DD-PBE0": 0.43, "HISS": 0.49, "HSE06, relaxed": 0.45}, "barrier's_range_across_methods": {"eV": 0.12, "percent_of_their_mean": 27}, "zero-point_change_eV": -0.02, "rates": {"100 °C": {"prefactor_THz": 1.6, "log10_of_the_rate_per_second": {"r²SCAN": 7.2, "HSE06": 6.4, "DD-PBE0": 6.4, "HISS": 5.6, "HSE06, relaxed": 6.1}, "range_in_decades": 1.6}, "250 °C": {"prefactor_THz": 1.6, "log10_of_the_rate_per_second": {"r²SCAN": 8.6, "HSE06": 8.0, "DD-PBE0": 8.0, "HISS": 7.5, "HSE06, relaxed": 7.9}, "range_in_decades": 1.1}, "400 °C": {"prefactor_THz": 1.5, "log10_of_the_rate_per_second": {"r²SCAN": 9.4, "HSE06": 9.0, "DD-PBE0": 8.9, "HISS": 8.5, "HSE06, relaxed": 8.8}, "range_in_decades": 0.9}}}, {"hop": "the spare oxide ion moves on", "the_spare's_place_moves,_whichever_O_takes_it,_by_Å": 5.77, "saddles_on_the_way": 2, "film's_change": {"furthest_move": "O by 1.91 Å", "move_over_0.5_Å": "11 O, 3 In and 2 Zn", "bonds_broken": "4 In–O, 3 Ga–O and 4 Zn–O", "bonds_made": "7 In–O and 2 Zn–O"}, "saddle": {"its_unstable_mode_moves_most": "O", "moving_O's_metals": "Zn at 1.91 Å (4 O), In at 2.10 Å (6 O), In at 2.19 Å (5 O)", "atoms_within_3.5_Å_of_the_moving_O_xyz": "O 0.00 0.00 0.00; Zn -1.52 0.25 1.12; In -0.19 -0.62 -2.00; In 1.62 -1.09 1.00; O 1.86 -0.83 -1.64; In -0.14 2.63 -0.53; O 2.05 0.79 1.73; O -2.00 2.00 0.22; O 0.11 1.63 -2.50; O 0.05 -1.53 2.59; O -0.60 -2.78 -1.24; O -2.78 -1.21 0.78; O -1.15 0.86 2.91; O -2.23 -0.14 -2.43; Ga -2.04 -2.64 -0.03; Zn -2.98 1.24 -1.30", "imaginary_wavenumber_cm⁻¹": 52}, "end": {"it_is": "an oxide ion", "its_anions": [{"atom": "O", "its_metals_(and_how_many_O_each_has)": "Zn at 1.97 Å (4 O), Zn at 2.03 Å (4 O), Zn at 2.06 Å (5 O), In at 2.15 Å (6 O)", "Bader_charge_e": -1.28}]}, "end_over_the_start_eV": {"r²SCAN": 0.35, "HSE06": 0.48, "DD-PBE0": 0.47, "HISS": 0.53, "HSE06, relaxed": 0.46}, "barrier_eV": {"r²SCAN": 0.67, "HSE06": 0.82, "DD-PBE0": 0.83, "HISS": 0.98}, "barrier's_range_across_methods": {"eV": 0.31, "percent_of_their_mean": 37}, "zero-point_change_eV": -0.02, "rates": {"100 °C": {"prefactor_THz": 7.6, "log10_of_the_rate_per_second": {"r²SCAN": 3.8, "HSE06": 1.8, "DD-PBE0": 1.7, "HISS": -0.3}, "range_in_decades": 4.1}, "250 °C": {"prefactor_THz": 7.3, "log10_of_the_rate_per_second": {"r²SCAN": 6.4, "HSE06": 4.9, "DD-PBE0": 4.9, "HISS": 3.5}, "range_in_decades": 2.9}, "400 °C": {"prefactor_THz": 7.2, "log10_of_the_rate_per_second": {"r²SCAN": 7.8, "HSE06": 6.7, "DD-PBE0": 6.7, "HISS": 5.6}, "range_in_decades": 2.3}}, "notes": ["At the saddle, a run in relaxed HSE06 failed.", "Much of the cell rearranges on the way, so its barrier and prefactor may depend strongly on the cell's size."]}], "barriers_of_the_other_hops_that_were_found,_in_r²SCAN_at_the_lower_cutoff_eV": [1.1, 1.18, 1.27, 1.45, 2.35], "notes": ["While its hops were searched, it settled 0.37 eV under the first search's lowest form, in r²SCAN, and they start from there."]}, {"charge": "0", "start": {"it_is": "a peroxide ion", "bonds": ["O–O at 1.482 Å"], "its_anions": [{"atom": "O", "its_metals_(and_how_many_O_each_has)": "Zn at 1.97 Å (4 O), Zn at 1.99 Å (4 O)", "Bader_charge_e": -0.69}, {"atom": "O", "its_metals_(and_how_many_O_each_has)": "In at 2.15 Å (6 O), In at 2.24 Å (6 O)", "Bader_charge_e": -0.72}]}, "other_charges'_lowest_forms,_with_electrons_at_the_conduction_edge": {"−1": {"away_Å": 5.0, "over_this_start,_with_that_move_but_no_barrier_eV": {"r²SCAN": -0.05, "HSE06": 0.11, "DD-PBE0": -0.21, "HISS": -0.16, "HSE06, relaxed": 0.0}}, "−2": {"away_Å": 5.8, "over_this_start,_with_that_move_but_no_barrier_eV": {"r²SCAN": -0.93, "HSE06": -1.21, "DD-PBE0": -1.86, "HISS": -2.05, "HSE06, relaxed": -1.27}}}, "search": "36 relaxations at neighbouring places, 10 NEBs and 13 saddles, some of which may be the same", "hops": [{"hop": "the O–O bond passes to another pair of O", "saddles_on_the_way": 2, "film's_change": {"furthest_move": "O by 2.68 Å", "move_over_0.5_Å": "3 O", "bonds_broken": "1 In–O and 1 Zn–O", "bonds_made": "2 In–O and 1 Zn–O"}, "saddle": {"its_unstable_mode_moves_most": "O", "bonds": ["O–O at 2.032 Å", "O–O at 1.878 Å"], "its_anions": [{"atom": "O", "its_metals_(and_how_many_O_each_has)": "Zn at 1.95 Å (4 O), Zn at 1.97 Å (4 O), In at 2.13 Å (6 O)", "Bader_charge_e": -1.07}, {"atom": "O", "its_metals_(and_how_many_O_each_has)": "Zn at 1.98 Å (4 O), In at 2.15 Å (6 O), In at 2.19 Å (6 O)", "Bader_charge_e": -0.98}, {"atom": "O", "its_metals_(and_how_many_O_each_has)": "In at 2.08 Å (6 O), Zn at 2.12 Å (4 O)", "Bader_charge_e": -0.66}], "moving_O's_metals": "In at 2.08 Å (6 O), Zn at 2.12 Å (4 O)", "atoms_within_3.5_Å_of_the_moving_O_xyz": "O 0.00 0.00 0.00; O 1.30 0.93 0.99; O -0.99 -1.01 -1.46; In 0.91 1.58 -1.01; Zn -1.27 0.94 1.42; O 1.48 -2.13 0.71; Zn -0.12 -1.94 1.87; Zn -2.35 -1.43 -0.10; O -2.85 0.41 0.39; O -0.63 -0.29 2.83; In 2.85 -0.55 0.52; O -0.91 2.76 -0.75; Zn 1.22 0.39 2.89; O 2.91 0.39 -1.41; Zn -0.14 -2.45 -2.47", "imaginary_wavenumber_cm⁻¹": 298}, "end": {"it_is": "a peroxide ion", "bonds": ["O–O at 1.489 Å"], "its_anions": [{"atom": "O", "its_metals_(and_how_many_O_each_has)": "Zn at 1.99 Å (4 O), In at 2.18 Å (6 O)", "Bader_charge_e": -0.68}, {"atom": "O", "its_metals_(and_how_many_O_each_has)": "Zn at 2.00 Å (4 O), In at 2.03 Å (6 O)", "Bader_charge_e": -0.71}]}, "end_over_the_start_eV": {"r²SCAN": 0.43, "HSE06": 0.47, "DD-PBE0": 0.47, "HISS": 0.54, "HSE06, relaxed": 0.46}, "barrier_eV": {"r²SCAN": 1.0, "HSE06": 1.35, "DD-PBE0": 1.38, "HISS": 1.64, "HSE06, relaxed": 1.35}, "barrier's_range_across_methods": {"eV": 0.64, "percent_of_their_mean": 47}, "zero-point_change_eV": -0.01, "rates": {"100 °C": {"prefactor_THz": 4.5, "log10_of_the_rate_per_second": {"r²SCAN": -0.9, "HSE06": -5.6, "DD-PBE0": -6.0, "HISS": -9.5, "HSE06, relaxed": -5.6}, "range_in_decades": 8.6}, "250 °C": {"prefactor_THz": 4.1, "log10_of_the_rate_per_second": {"r²SCAN": 2.9, "HSE06": -0.4, "DD-PBE0": -0.7, "HISS": -3.2, "HSE06, relaxed": -0.4}, "range_in_decades": 6.1}, "400 °C": {"prefactor_THz": 4.0, "log10_of_the_rate_per_second": {"r²SCAN": 5.1, "HSE06": 2.5, "DD-PBE0": 2.3, "HISS": 0.3, "HSE06, relaxed": 2.5}, "range_in_decades": 4.8}}}], "barriers_of_the_other_hops_that_were_found,_in_r²SCAN_at_the_lower_cutoff_eV": [1.25, 1.33, 1.53, 1.55, 1.6, 1.63, 1.66, 1.89], "notes": ["In r²SCAN, HSE06, DD-PBE0, HISS and relaxed HSE06, another charge's lowest form lies under the top of every hop that was found, so it may sooner change its charge in a film that has free electrons. Doing so in place may take more."]}], "note_on_the_runs": "A run of rough relaxations has up to four, with the time of all and the steps of the longest.", "run_times": ["rough r²SCAN relaxations of a search, in our DFT code, 21 runs (163 atoms): 284 to 2,395 s each on 4 vCPUs (AMD EPYC, Intel Xeon).", "rough r²SCAN bands, with their saddles and descents, in our DFT code, 47 runs (163 atoms): 140 to 3,912 s each on 4 vCPUs (AMD EPYC, Intel Xeon).", "r²SCAN saddle search and single point, in our DFT code, 3 runs (163 atoms): 349 to 739 s each on 8 vCPUs (Intel Xeon).", "single points in HSE06, DD-PBE0, HISS, with the search for lower states, in our DFT code, 6 runs (163 atoms): 39 to 66 s each on one H100.", "HSE06 saddle search and single point, in our DFT code, 2 runs (163 atoms): 29 to 35 s each on one H100.", "r²SCAN relaxation and single point, in our DFT code, 3 runs (163 atoms): 152 to 321 s each on 8 vCPUs (AMD EPYC, Intel Xeon).", "HSE06 relaxation and single point, in our DFT code, 3 runs (163 atoms): 23 to 29 s each on one H100.", "the whole cell's rough r²SCAN force constants, by finite differences, in our DFT code, 5 runs (163 atoms): 164 to 212 s each on one H100."]}